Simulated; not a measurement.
{"formula": "BiAlO3", "space_group": "Pcca", "property": "elastic stiffness", "method": {"name": "r²SCAN, from the stresses under strains of about 1% with the atoms relaxed, at 0 K", "program": "dft", "known_error": "In our tests of r²SCAN on semiconductors and insulators without moments, the bulk modulus was typically 6% from the measured one (167 crystals), and the shear modulus 4%, mostly too high (57)."}, "notes": ["The constants are the independent ones, in Voigt's notation, with x along a and y in the plane of a and b.", "The first three moduli are a polycrystal's, as Hill's means of Reuss's and Voigt's bounds, and they give the sound speeds and the Debye temperature. The hydrostatic bulk modulus is a single crystal's, in the limit of zero pressure. The minimum conductivity is Cahill's estimate of what vibrations alone would carry in the same solid fully disordered, at high temperature, and isn't the crystal's.", "An elastically stable crystal can still have unstable vibrations.", "The values leave out spin–orbit coupling.", "The remaining notes are on the crystal's structure and ground state.", "With spin–orbit coupling a gap in r²SCAN is usually too narrow, so it needn't be nearer the real one than the gap without."], "structure": {"cell": {"a": 5.335, "b": 5.052, "c": 9.905}, "sites": [["Bi", "4d", 0.25, 0, 0.1094], ["Al", "4e", 0.25, 0.5, 0.3536], ["O", "4c", 0, 0.3842, 0.25], ["O", "8f", 0.1091, 0.2356, 0.9443]], "relaxed_in": "r²SCAN", "starting_structure": "a guess, made by putting other elements into another crystal's structure, and relaxing or resizing it with learned potentials"}, "values": {"bulk_modulus_GPa": 98.7, "shear_modulus_GPa": 53.0, "young_modulus_GPa": 135, "poisson_ratio": 0.27, "elastically_stable": true, "elastic_constants_GPa": {"C11": 200, "C12": 75.2, "C13": 43.1, "C22": 203, "C23": 86.5, "C33": 121, "C44": 61.7, "C55": 39.6, "C66": 71.6}, "density_g_per_cm3": 7.07, "hydrostatic_bulk_modulus_GPa": 93.8, "bulk_modulus_bounds_GPa": [93.8, 104], "shear_modulus_bounds_GPa": [50.3, 55.8], "universal_anisotropy_index": 0.66, "bulk_over_shear_modulus": 1.86, "young_moduli_along_x_y_z_GPa": [170, 130, 83.0], "linear_compressibilities_along_x_y_z_per_TPa": [3.25, 0.99, 6.42], "longitudinal_sound_speed_km_per_s": 4.9, "transverse_sound_speed_km_per_s": 2.74, "mean_sound_speed_km_per_s": 3.05, "debye_temperature_K": 383, "minimum_lattice_thermal_conductivity_W_per_m_K": 1.0}, "measured": ["Measured on BiAlO3 (perovskite, R3c): density 8.201 g/cm³ (from unit-cell volume)."], "ground_state": {"method": "r²SCAN", "program": "dft", "energy_above_hull_meV_per_atom": 46, "magnetic_order": "none"}, "notes_on_the_results": {"notes": ["The remaining notes are on the crystal's structure and ground state.", "Without spin–orbit coupling, a wide gap in r²SCAN of an oxide of Bi is typically within about 10% of the measured edge of absorption."]}, "run_times": {"this_property": ["r²SCAN relaxation in a fixed cell for the elastic constants, 7 runs (20 atoms, 64 k-points): from 10 s (2 steps) to 24 s (7 steps) on 16 vCPUs (AMD EPYC), summing to 2.2 min."]}}